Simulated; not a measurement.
{"capacitor": "A film of polar (Pca2₁) Hf₀.₅Zr₀.₅O₂ (001), 8 cation planes thick, at the polar bulk's lattice, between Hf-ended HfN(111) electrodes, polarised upwards, with one O moved from the film's outermost layer into the electrode at the bottom face", "model": "It's a periodic stack at 0 K, which starts as one domain with abrupt, coherent interfaces, though the search may move their outermost anions. One slab of the electrode joins the film's top to the next image's bottom, which shorts the capacitor. The cell's area is 79.2 Å², each plane has 6 of the film's cations, and the electrodes are strained onto it. The alloy is one ordered arrangement, with the same composition in every layer, so its gap can differ from a random alloy's. Unless a change is named, the film starts stoichiometric, with each face ending in half of a plane of O, one for each outermost cation. Polarisation is counted from the cubic fluorite's, with every O kept between its two planes of cations.", "method": "Plane-wave PAW DFT in VASP 6.6.1 at 520 eV, with 2 irreducible k-points, Gaussian smearing of 0.15 eV and no spin. For each face the learned potential PET-MAD proposed structures, from a basin-hopping search of the registry and the outermost atoms' places, at one orientation of the electrode. Where it found several low ones, they were ranked by three DFT steps each, in a film of 6 cation planes whose middle was held as in the bulk. The whole stack's atoms and its third cell vector were then relaxed in r²SCAN+rVV10, with PET-MAD proposing the steps. Every other method is a single point on that structure. In that relaxed stack PET-MAD tried 18 anions to take, 24 places for the atom and 99 starts in which it takes the site of one of the electrode's own non-metal atoms, which goes to the face. After three DFT steps its best starts had 6.17 eV, 6.37 eV, 5.95 eV, 6.20 eV and 0.00 eV over the one that was relaxed in r²SCAN+rVV10, as a neutral cell. The defect repeats every 79 Å² (1.3×10¹⁴ cm⁻²), with its nearest image 5.2 Å away. A defect can trade electrons with the electrodes, and a charged one is then a sheet of charge, which can cost more than a dilute one would. No atom enters or leaves the cell. Where atoms took each other's sites, the defect is given where it ended. The emptied site is carried with the cation planes beside it. The bands' shifts are those of the electrostatic potential at the cations. A barrier is the distance from the Fermi level to the film's band edge, extrapolated to its outermost cations along the straight line of the electrostatic potential at its middle's atoms, whose slope is the field. In a polar (001) fluorite that line is fitted with a tail from each face, which falls to 31% a plane, so its field is the one that the middle would have without the faces' distortions. r²SCAN+rVV10's edges are those of a crystal that repeats the film's middle, on a Γ-centred mesh and without spin–orbit coupling. A layer's offset is null where it lacks a fifth or more of the bulk's anions. The outermost layer has the O on both sides of the outermost cations.", "known_errors": "Against measurements of which electrode takes more oxygen from Hf₀.₅Zr₀.₅O₂, three of four pairs are in the right order, which just misses our mark. TiN rightly comes before RuO₂, Mo and Pt, but W wrongly comes after Pt, by 0.3 eV (9%). Faces of nearly the same energy can have very different barriers, and the search can miss a lower one. Between HfO₂, Hf₀.₅Zr₀.₅O₂ and ZrO₂ on one electrode, beyond the usual shift between those films, 30% of the barriers differed by over 0.25 eV (14% of their mean), and the worst by 2.5 eV, which can reverse the change on switching. So such a difference may come from the face that was found, and not from the film or electrode.", "numerical_checks": "The relaxation took 8 DFT points, and left a largest force of 0.049 eV/Å. A single point with spin ended with moments of up to 0.21 µB, on Zr, and an energy 0.062 eV a cell lower.", "doubts": ["The electrode is strained by up to 5.3%.", "Some of these results are doubtful; see the notes after them."], "the_film's_bulk": {"lattice": "stress-free", "atoms_in_its_cell": 12, "that_cell's_r²SCAN+rVV10_edges_A": [5.245, 5.035, 5.057], "angles_deg": [90.0, 90.0, 90.0], "gaps_eV": {"r²SCAN+rVV10": 4.59, "PBEsol": 4.03, "LDA": 3.97, "RPBE": 4.14, "TASK": 5.33, "HSE06": 5.75}, "the_polar_phase's_r²SCAN+rVV10_polarisation_across_the_film_uC_per_cm2": 54.7, "its_PBEsol_optical_permittivity": 5.22}, "the_electrodes": {"crystal": "rock-salt HfN", "face": "Hf-ended HfN(111)", "r²SCAN+rVV10_bulk_a_b_c_A": [4.513, 4.513, 4.513], "principal_strains_to_fit_the_film_percent": [-5.1, -5.3], "atomic_planes": 7, "atoms_in_its_first_plane": {"Hf": 10}}, "an_exchange_of_atoms": "The moved O has taken the site of one of the electrode's N, which ended 0.0 Å from the emptied site, at a height of -1.4 Å. So the energy is that of this exchange, which can be several eV under that of a vacancy and an interstitial.", "energy_to_make_it_eV": {"r²SCAN+rVV10": 0.89, "PBEsol": 0.93, "LDA": 0.96, "RPBE": 0.79, "the_methods_agree_in_sign": "yes", "PBEsol_on_a_finer_k-mesh": 0.9, "r²SCAN+rVV10_with_spin": 0.87}, "without_the_defect": {"outcome": "It stays polar, with 91% of the bulk's polarisation across its middle, though at a face it became distorted.", "r²SCAN+rVV10_barriers_at_the_bottom_and_top_eV": {"for_electrons": [0.94, 0.41], "for_holes": [3.64, 4.17]}, "r²SCAN+rVV10_upward_field_MV_per_cm": -3.0}, "r²SCAN+rVV10_surroundings": {"the_emptied_site": {"height_above_the_bottom_cation_plane_A": -1.41, "its_nearest_atoms_before_A": "Hf 2.15; Hf 2.20; Hf 2.33; Hf 2.36; Zr 2.45; O 2.70; N 2.85; O 2.85", "and_after_A": "N 0.05; Hf 2.11; Hf 2.24; Hf 2.25; Hf 2.26; Zr 2.34; O 2.75; N 2.86"}, "the_moved_or_added_atom": {"height_above_the_bottom_cation_plane_A": -4.23, "its_nearest_atoms_A": "Hf 2.23; Hf 2.25; Hf 2.26; Hf 2.30; Hf 2.30; Hf 2.33; N 2.93; N 2.98", "Bader_charge_e": -1.46, "depth_past_the_electrode's_first_plane_of_metal_A": 1.34}, "electrons_that_the_electrode's_own_atoms_gain_at_the_bottom_and_top_by_Bader": [0.13, -0.02], "cation_planes_from_the_bottom": {"height_A": [0.0, 2.49, 5.03, 7.56, 10.1, 12.63, 15.15, 17.46], "cations'_offset_above_their_layer's_anions_A": [null, 0.24, 0.26, 0.26, 0.26, 0.26, 0.17, null], "that_offset_in_the_bulk_A": [0.29, 0.29, 0.29, 0.29, 0.29, 0.29, 0.29, 0.29], "states_at_the_Fermi_level_per_eV_and_cation": [0.17, 0.015, 0.0012, 0.00025, 0.00094, 0.014, 0.065, 0.41], "cations'_mean_Bader_charge_e": [2.28, 2.67, 2.67, 2.67, 2.67, 2.63, 2.56, 1.99], "that_offset_without_the_defect_A": [null, 0.25, 0.26, 0.26, 0.26, 0.26, 0.18, null], "the_defect's_shift_of_the_bands_against_the_Fermi_level_eV": [0.15, 0.09, 0.07, 0.05, 0.04, 0.02, 0.0, -0.01]}}, "r²SCAN+rVV10_structure": {"formula": "O96Hf64Zr24N30", "cell_A": [[5.245, 0.0, 0.0], [0.005, 15.105, 0.0], [1.476, 5.545, 31.301]], "only_these_atoms_are_printed": "those within 4.5 Å of the defect", "the_emptied_site_x_y_z_A": [0.87, 13.99, -1.41], "atoms_x_y_z_A": "Hf 3.47 0.54 -8.39; N 1.75 12.64 -7.02; N 4.37 14.15 -7.02; N 1.74 0.53 -7.00; N 4.36 2.04 -6.97; N 1.73 3.55 -6.96; Hf 2.61 14.12 -5.67; Hf 0.01 12.65 -5.64; Hf 0.02 0.52 -5.63; Hf 2.59 2.04 -5.62; Hf 5.22 3.52 -5.57; N 0.87 11.11 -4.32; N 3.50 12.65 -4.32; N 0.88 14.16 -4.27; N 3.48 3.49 -4.24; O 3.51 0.56 -4.23; N 0.86 2.01 -4.22; Hf 4.37 11.12 -2.98; Hf 1.73 12.62 -2.96; Hf 1.72 3.57 -2.88; Hf 4.39 14.10 -2.85; Hf 1.70 0.50 -2.75; Hf 4.37 2.09 -2.74; O 3.47 12.53 -1.63; O 0.87 11.03 -1.57; O 3.50 3.73 -1.43; N 0.91 13.96 -1.41; Hf 5.01 10.07 -0.01; Zr 2.41 2.52 0.00; Zr 2.22 12.72 0.02; Hf 5.06 15.09 0.04; O 3.32 11.05 0.76; O 3.38 0.98 0.84; O 0.75 1.55 0.85; O 0.66 11.65 0.92; O 3.92 13.67 1.15; O 1.28 14.09 1.31; Zr 2.69 15.09 2.54; Hf 0.03 12.75 2.55"}, "notes_on_the_results": {"doubts": ["An atom of N ended 0.0 Å from the emptied site, so the vacancy has changed its form.", "Atoms near the defect ended up to 4.2 Å from their sites, so the energy includes their moving, and it may be spread over several sites."]}, "run_times": ["r²SCAN+rVV10 relaxation of the film's bulk crystal in VASP (12 atoms): 974 s on 32 vCPUs (AMD EPYC).", "r²SCAN+rVV10, PBEsol, LDA, RPBE, TASK band edges of the film's bulk crystal in VASP (12 atoms): 110 s on 32 vCPUs (AMD EPYC).", "HSE06 band edges of the film's bulk crystal in VASP (12 atoms): 2,856 s on 32 vCPUs (AMD EPYC).", "r²SCAN+rVV10 Berry phases and PBEsol optical permittivity of the film's bulk crystal in VASP (12 atoms): 1,084 s on 32 vCPUs (AMD EPYC).", "r²SCAN+rVV10 relaxation of an electrode's bulk crystal in VASP (8 atoms): 1,082 s on 16 vCPUs (AMD EPYC).", "search for an interface's structure with the learned potential PET-MAD, 2 runs (142 atoms): 671 to 849 s each on 32 vCPUs (Intel Xeon).", "first relaxation of a capacitor with the learned potential PET-MAD, 8 runs (178 to 214 atoms): 19 to 24 s each on 8 vCPUs (AMD EPYC, Intel Xeon).", "r²SCAN+rVV10 relaxation of a capacitor in VASP, with steps from PET-MAD, 15 runs (178 to 214 atoms): 2,086 to 12,648 s each on 32 vCPUs (AMD EPYC, Intel Xeon).", "search for a defect's site with the learned potential PET-MAD, 2 runs (214 atoms): 325 to 536 s each on 32 vCPUs (AMD EPYC).", "r²SCAN+rVV10 single point of a capacitor in VASP, with Bader charges by critic2, 2 runs (214 atoms): 1,501 to 2,091 s each on 32 vCPUs (AMD EPYC, Intel Xeon).", "PBEsol, LDA, RPBE single points of a capacitor in VASP, 2 runs (214 atoms): 1,472 to 1,675 s each on 32 vCPUs (AMD EPYC, Intel Xeon).", "PBEsol single point of a capacitor in VASP, 2 runs (214 atoms): 1,148 to 1,766 s each on 32 vCPUs (AMD EPYC).", "r²SCAN+rVV10 single point of a capacitor with spin in VASP, 2 runs (214 atoms): 3,571 to 6,370 s each on 32 vCPUs (AMD EPYC, Intel Xeon).", "TASK single point of a capacitor in VASP (214 atoms): 1,430 s on 32 vCPUs (AMD EPYC).", "r²SCAN+rVV10 band edges and Berry phase of a crystal that repeats the film's middle in VASP (12 atoms): 108 s on 32 vCPUs (AMD EPYC)."]}